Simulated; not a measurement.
{"material": "Fm-3m NiSi₂(110) on Fm-3m PbSe(110)", "family": "metals on semiconductors and insulators", "design": {"substrate": "PbSe", "film": "NiSi2", "fit": 1}, "method": "One abrupt interface between two stoichiometric slabs in vacuum, at 0 K, with the film strained to the substrate. Indices are on the axes of each space group's standard setting. Each crystal was relaxed beforehand in r²SCAN+rVV10 in VASP. The learned potential PET-MAD ranked its faces and endings, and with D3 chose the arrangement, and but for magnetic metals and some other magnets set the film's thinning and inner displacements and each slab's far face, which DFT holds as they are. r²SCAN+rVV10 in our DFT code (PAW, 480 eV, dipole correction) relaxed up to 6 Å on each side of the interface, and the same atoms of each slab alone, for up to three pairs of endings. The values are those of the pair with the highest work of separation less the cost of its two cuts, which is the potential's less what the bare slabs gain in DFT. Band edges are those of the unstrained bulk crystals in HSE06, plus any spin–orbit shift, lined up by the atoms' potentials in each slab's middle, and followed to the interface along any field there. The spin–orbit shifts of PbSe are HSE06's own, on that build. They're how far the whole zone's edges move, against the mean potential, when the coupling is turned on.", "check_against_measurements": {"summary": "The barriers were compared with published measurements on 249 pairs, whatever face was measured and with a pair's two barriers related by its measured gap, and were 0.45 eV off for electrons and 0.53 for holes (root mean square), with the largest misses on wide gaps. Their differences between two substrates under one metal beat predicting none, though for electrons only narrowly without the gaps of over 5 eV, but those between two metals on one substrate didn't: they were 0.44 eV off against 0.38, though 70% of those measured at 0.2 eV or more had the right sign. The works were compared with those of 62 pairs, mostly from liquid drops on ceramics or glass and then raised by 28% (the median by which the solid metals' calculated surface energies exceed their liquids' measured surface tensions), and were 0.76 J/m² too high on average, most of all on nitrides, SiC and diamond, and their differences were worse than predicting none (1.04 against 0.54 J/m²). The dipole is unchecked. Where two metals' barriers were calculated to differ by 0.65 eV or more, the measured difference was typically a third of that, so a ranking of metals is the calculation's, and may not hold in real contacts. The 25 electron barriers that were calculated at 0.6 eV or less, with 1.5 eV or more for holes, were 0.5 eV too low on average. About a fifth of the library was added after this comparison: most of its magnets, ordered alloys and semimetals, every crystal of over 24 atoms, and those with Pr, Nd or a noble gas. Eleven electron barriers with those metals, seven of them Cr's, were then 0.77 eV off, or 0.43 without Cr on BN, which was 2.2 eV too low. Three more were stopped unfinished.", "properties": {"electron barrier": {"bar": "missed, with an error in a change of substrate of 0.63 eV, against a bar of 0.40 and 1.31 for predicting no change", "least_change_taken_as_resolved": "0.65 eV"}, "hole barrier": {"bar": "missed, with an error in a change of substrate of 0.80 eV, against a bar of 0.40 and 1.71 for predicting no change", "least_change_taken_as_resolved": "0.8 eV"}}, "failed": {"a barrier's change between two metals on one substrate": "an error of 0.44 eV, against a bar of 0.40 and 0.38 for predicting no change", "work of separation": "an error in a change of 1.04 J/m², against a bar of 0.45 and 0.54 for predicting no change"}}, "known_limit": "Against measurements of liquid metals on crystals with a gap, this method's works of separation did worse than predicting no change. They are those of ideal, clean faces, and can be many times the measured ones, above all on diamond, SiC and nitrides. Our DFT code often warns that a k-mesh, which is shifted off Γ, lacks the crystal's symmetry. For 107 bulk crystals with that warning, the HSE06 gaps were within 0.1 eV of VASP's. Its effect on the slabs is untested.", "warnings": ["Nothing tests how far the two crystals would react in time, or whether this interface could be grown. Other faces, endings or oxygen contents can give very different values."], "caution": "Some of these results are doubtful; see the notes after them.", "substrate": {"formula": "PbSe", "space_group": "Fm-3m", "lattice_lengths_A": [6.145, 6.145, 6.145], "face": "(110)", "cells_in_the_ending": 1, "outer_planes_before_relaxing": "PbSe, PbSe at 2.2 Å", "on_the_relaxed_bare_face": "each element's outermost atom lies at a depth of 0.0 Å for Se and 0.0 Å for Pb", "hse06_gap_eV": 0.15, "r2scan_rvv10_gap_without_spin_orbit_coupling_eV": 0.57, "spin_orbit_coupling_included": true, "bare_ionisation_energy_eV": 4.62, "bare_electron_affinity_eV": 4.47}, "film": {"formula": "NiSi2", "space_group": "Fm-3m", "lattice_lengths_A": [5.375, 5.375, 5.375], "face": "(110)", "cells_in_the_ending": 1, "outer_planes_before_relaxing": "NiSi₂, NiSi₂ at 1.9 Å", "on_the_relaxed_bare_face": "each element's outermost atom lies at a depth of 0.0 Å for Si and 0.1 Å for Ni", "note": "The lattice lengths are the unstrained crystal's, and the bare levels the strained film's.", "bare_work_function_eV": 4.7}, "fit": "4 cells of NiSi₂(110) on 3 of PbSe(110), with [1-10] along [1-1-2], in 80.1 Å² and 150 atoms; the film is strained by −1.0% and −1.0% in the plane and +0.9% along its normal", "values": {"electron_barrier_eV": null, "hole_barrier_eV": null, "work_of_separation_J_per_m2": 0.8, "shortest_distance_across_A": 2.44, "interface_dipole_eV": null}, "standard_errors": {"electron_barrier_eV": null, "hole_barrier_eV": null, "interface_dipole_eV": null}, "definitions": {"electron_barrier_eV": "The substrate's conduction edge less the Fermi level.", "hole_barrier_eV": "The Fermi level less the substrate's valence edge.", "work_of_separation_J_per_m2": "The energy to part the interface into two relaxed slabs, with the film still strained.", "shortest_distance_across_A": "The shortest distance between an atom of the substrate and one of the film.", "interface_dipole_eV": "How far joining raises the film's levels against the substrate's, from where a common vacuum level puts them.", "standard_errors": "Rough allowances for tied endings, a field in a slab, charge in r²SCAN's bands or a semimetal's gap on the k-mesh. They aren't statistical, and leave out the method's own error."}, "search": ["the learned potential PET-MAD, with D3's dispersion, relaxed 32 placings, and has a work of separation of 0.76 J/m² for this one", "PbSe ends, before relaxing and in one cell of its face, in PbSe, PbSe at 2.2 Å", "NiSi₂ ends, before relaxing and in one cell of its face, in NiSi₂, NiSi₂ at 1.9 Å"], "other_endings": [], "bonding": "shortest distance across 2.44 Å (Si–Se, the film's atom first); contacts within 1.17 times their covalent radii and 0.7 Å of both atoms' shortest: Si–Se 2.5 per nm² at 2.44 Å, Ni–Se 2.5 per nm² at 2.58 Å, Ni–Pb 2.5 per nm² at 2.79 Å, Si–Pb 5.0 per nm² at 2.94–2.98 Å", "structure": {"cell_A": [[4.345, 6.145, 0.0], [-8.69, 6.145, 0.0], [0.0, 0.0, 50.4]], "symbols": "Pb Se Pb Se Pb Se Pb Se Pb Se Pb Se Pb Se Pb Se Pb Se Pb Se Pb Se Pb Se Pb Se Pb Se Pb Se Pb Se Pb Se Pb Se Pb Se Pb Se Pb Se Pb Se Pb Se Pb Se Pb Se Pb Se Pb Se Pb Se Pb Se Pb Se Pb Se Pb Se Pb Se Ni Si Si Ni Si Si Ni Si Si Ni Si Si Ni Si Si Ni Si Si Ni Si Si Ni Si Si Ni Si Si Ni Si Si Ni Si Si Ni Si Si Ni Si Si Ni Si Si Ni Si Si Ni Si Si Ni Si Si Ni Si Si Ni Si Si Ni Si Si Ni Si Si Ni Si Si Ni Si Si Ni Si Si Ni Si Si Ni Si Si Ni Si Si Ni Si Si", "substrate_atoms": 66, "positions_from_the_learned_potential_A": [[-4.34, 6.34, 7.4], [-4.35, 9.13, 7.36], [-2.18, 9.23, 9.3], [-2.17, 6.14, 9.33], [-4.34, 6.17, 11.71], [-4.34, 9.18, 11.71], [-2.17, 9.22, 13.79], [-2.17, 6.14, 13.79], [-4.35, 6.14, 15.97], [-4.35, 9.22, 15.97], [-2.17, 9.22, 18.14], [-2.17, 6.14, 18.14], [-4.35, 6.14, 20.31], [-4.35, 9.22, 20.31], [-2.17, 9.22, 22.48], [-2.17, 6.14, 22.48], [-4.32, 6.11, 24.67], [-4.32, 9.21, 24.8], [-2.2, 9.17, 26.88], [-2.18, 6.13, 26.76], [-4.43, 6.19, 29.0], [-4.17, 9.2, 29.09], [0.0, 0.2, 7.4], [-0.0, 2.99, 7.36], [2.17, 3.08, 9.3], [-6.52, 6.14, 9.33], [0.0, 0.03, 11.71], [0.0, 3.04, 11.71], [2.17, 3.07, 13.79], [-6.52, 6.14, 13.79], [0.0, 0.0, 15.97], [0.0, 3.07, 15.97], [2.17, 3.07, 18.14], [-6.52, 6.14, 18.14], [0.0, 0.0, 20.31], [0.0, 3.07, 20.31], [2.17, 3.07, 22.48], [-6.52, 6.14, 22.48], [-4.34, 12.28, 24.66], [-0.02, 3.06, 24.8], [-6.52, 9.21, 26.96], [-6.51, 6.14, 26.79], [-4.34, 12.28, 28.94], [-0.16, 3.06, 29.08], [0.0, 6.34, 7.4], [-0.0, 9.13, 7.36], [-2.18, 3.08, 9.3], [2.17, 6.14, 9.33], [0.0, 6.17, 11.71], [0.0, 9.18, 11.71], [-2.17, 3.07, 13.79], [2.17, 6.14, 13.79], [0.0, 6.14, 15.97], [-4.35, 3.07, 15.97], [-2.17, 3.07, 18.14], [2.17, 6.14, 18.14], [0.0, 6.14, 20.31], [-4.35, 3.07, 20.31], [-2.17, 3.07, 22.48], [2.17, 6.14, 22.48], [-0.02, 6.18, 24.68], [0.0, 9.21, 24.59], [-2.14, 3.1, 26.87], [2.17, 6.12, 26.8], [0.08, 6.09, 29.01], [0.01, 9.2, 29.46], [-1.07, 3.05, 42.93], [1.17, 3.77, 43.04], [-5.49, 8.48, 43.04], [-6.51, 9.19, 40.98], [-6.5, 6.88, 41.13], [0.01, 2.28, 41.13], [-1.08, 3.04, 39.17], [1.1, 3.81, 39.16], [-5.42, 8.42, 39.16], [-6.51, 9.19, 37.27], [-6.5, 6.88, 37.27], [0.0, 2.28, 37.27], [-1.1, 3.05, 35.35], [1.08, 3.82, 35.4], [-5.4, 8.41, 35.41], [-6.51, 9.19, 33.63], [-6.5, 6.89, 33.48], [0.02, 2.3, 33.41], [-1.01, 3.04, 31.51], [1.24, 3.78, 31.55], [-5.56, 8.47, 31.55], [-5.41, 6.12, 42.93], [-3.17, 6.84, 43.04], [-1.14, 5.41, 43.04], [-2.16, 6.12, 40.98], [-2.16, 3.81, 41.13], [-4.34, 5.35, 41.13], [-5.42, 6.12, 39.17], [-3.25, 6.89, 39.16], [-1.07, 5.35, 39.16], [-2.16, 6.12, 37.27], [-2.15, 3.81, 37.27], [-4.34, 5.36, 37.27], [-5.41, 6.1, 35.39], [-3.25, 6.88, 35.38], [-1.08, 5.35, 35.39], [-2.16, 6.12, 33.55], [-2.13, 3.8, 33.38], [-4.34, 5.37, 33.43], [-5.43, 6.17, 31.62], [-3.16, 6.85, 31.56], [-1.15, 5.39, 31.57], [1.1, 6.12, 42.93], [3.35, 6.84, 43.04], [-3.31, 11.55, 43.04], [-4.33, 12.26, 40.98], [-4.33, 9.96, 41.13], [2.18, 5.35, 41.13], [1.1, 6.12, 39.17], [3.27, 6.89, 39.16], [-3.24, 11.49, 39.16], [-4.34, 12.26, 37.27], [-4.33, 9.95, 37.27], [2.17, 5.36, 37.27], [1.09, 6.13, 35.38], [3.27, 6.89, 35.39], [-3.24, 11.49, 35.39], [-4.33, 12.26, 33.56], [-4.34, 9.94, 33.41], [2.18, 5.34, 33.48], [1.11, 6.07, 31.62], [3.28, 6.83, 31.6], [-7.6, 5.42, 31.6], [-3.24, 9.2, 42.93], [-1.0, 9.91, 43.04], [1.03, 8.48, 43.04], [0.01, 9.19, 40.98], [0.02, 6.88, 41.13], [-2.16, 8.43, 41.13], [-3.25, 9.19, 39.17], [-1.08, 9.96, 39.16], [1.1, 8.42, 39.16], [0.01, 9.19, 37.27], [0.02, 6.88, 37.27], [-2.17, 8.43, 37.27], [-3.23, 9.19, 35.35], [-1.05, 9.94, 35.32], [1.07, 8.44, 35.32], [0.01, 9.19, 33.37], [0.02, 6.87, 33.43], [-2.19, 8.44, 33.37], [-3.31, 9.21, 31.51], [-1.14, 10.02, 31.48], [1.17, 8.37, 31.48]], "relaxed_positions_A": [[-4.34, 6.34, 7.4], [-4.35, 9.13, 7.36], [-2.18, 9.23, 9.3], [-2.17, 6.14, 9.33], [-4.34, 6.17, 11.71], [-4.34, 9.18, 11.71], [-2.17, 9.22, 13.79], [-2.17, 6.14, 13.79], [-4.35, 6.14, 15.97], [-4.35, 9.22, 15.97], [-2.17, 9.22, 18.14], [-2.17, 6.14, 18.14], [-4.35, 6.14, 20.31], [-4.35, 9.22, 20.31], [-2.17, 9.22, 22.48], [-2.17, 6.14, 22.48], [-4.32, 6.1, 24.67], [-4.31, 9.21, 24.77], [-2.2, 9.15, 26.84], [-2.17, 6.13, 26.82], [-4.47, 6.19, 29.0], [-4.16, 9.21, 29.05], [0.0, 0.2, 7.4], [-0.0, 2.99, 7.36], [2.17, 3.08, 9.3], [-6.52, 6.14, 9.33], [0.0, 0.03, 11.71], [0.0, 3.04, 11.71], [2.17, 3.07, 13.79], [-6.52, 6.14, 13.79], [0.0, 0.0, 15.97], [0.0, 3.07, 15.97], [2.17, 3.07, 18.14], [-6.52, 6.14, 18.14], [0.0, 0.0, 20.31], [0.0, 3.07, 20.31], [2.17, 3.07, 22.48], [-6.52, 6.14, 22.48], [-4.34, 12.28, 24.63], [-0.03, 3.06, 24.77], [-6.52, 9.2, 26.97], [-6.5, 6.17, 26.76], [-4.34, 12.27, 28.87], [-0.18, 3.04, 29.05], [0.0, 6.34, 7.4], [-0.0, 9.13, 7.36], [-2.18, 3.08, 9.3], [2.17, 6.14, 9.33], [0.0, 6.17, 11.71], [0.0, 9.18, 11.71], [-2.17, 3.07, 13.79], [2.17, 6.14, 13.79], [0.0, 6.14, 15.97], [-4.35, 3.07, 15.97], [-2.17, 3.07, 18.14], [2.17, 6.14, 18.14], [0.0, 6.14, 20.31], [-4.35, 3.07, 20.31], [-2.17, 3.07, 22.48], [2.17, 6.14, 22.48], [-0.03, 6.17, 24.67], [0.0, 9.21, 24.57], [-2.14, 3.11, 26.84], [2.16, 6.09, 26.76], [0.13, 6.06, 29.0], [0.01, 9.2, 29.52], [-1.07, 3.06, 42.93], [1.17, 3.77, 43.04], [-5.49, 8.48, 43.04], [-6.51, 9.19, 40.98], [-6.5, 6.89, 41.13], [0.01, 2.28, 41.13], [-1.08, 3.05, 39.17], [1.1, 3.82, 39.16], [-5.42, 8.42, 39.16], [-6.51, 9.19, 37.27], [-6.5, 6.88, 37.27], [0.0, 2.29, 37.27], [-1.1, 3.05, 35.34], [1.08, 3.82, 35.39], [-5.4, 8.42, 35.39], [-6.51, 9.19, 33.62], [-6.5, 6.9, 33.47], [0.03, 2.29, 33.39], [-0.99, 3.03, 31.5], [1.23, 3.78, 31.52], [-5.56, 8.47, 31.52], [-5.42, 6.13, 42.93], [-3.17, 6.85, 43.04], [-1.14, 5.41, 43.04], [-2.16, 6.12, 40.98], [-2.16, 3.81, 41.13], [-4.34, 5.36, 41.13], [-5.42, 6.12, 39.17], [-3.25, 6.89, 39.16], [-1.07, 5.35, 39.16], [-2.16, 6.12, 37.27], [-2.15, 3.81, 37.27], [-4.34, 5.36, 37.27], [-5.41, 6.1, 35.38], [-3.24, 6.88, 35.37], [-1.08, 5.36, 35.37], [-2.16, 6.12, 33.54], [-2.14, 3.8, 33.34], [-4.35, 5.38, 33.41], [-5.45, 6.18, 31.61], [-3.18, 6.87, 31.55], [-1.14, 5.37, 31.55], [1.1, 6.13, 42.93], [3.34, 6.85, 43.04], [-3.31, 11.55, 43.04], [-4.33, 12.27, 40.98], [-4.33, 9.96, 41.13], [2.18, 5.36, 41.13], [1.1, 6.12, 39.17], [3.27, 6.89, 39.16], [-3.24, 11.5, 39.16], [-4.34, 12.26, 37.27], [-4.33, 9.95, 37.27], [2.17, 5.36, 37.27], [1.08, 6.14, 35.38], [3.27, 6.89, 35.37], [-3.25, 11.5, 35.37], [-4.34, 12.27, 33.54], [-4.36, 9.95, 33.39], [2.18, 5.34, 33.47], [1.13, 6.06, 31.61], [3.29, 6.83, 31.56], [-7.62, 5.41, 31.55], [-3.24, 9.2, 42.93], [-1.0, 9.92, 43.04], [1.03, 8.48, 43.04], [0.01, 9.19, 40.98], [0.02, 6.89, 41.13], [-2.16, 8.43, 41.13], [-3.25, 9.19, 39.17], [-1.08, 9.96, 39.16], [1.1, 8.42, 39.16], [0.01, 9.19, 37.27], [0.02, 6.88, 37.27], [-2.17, 8.43, 37.27], [-3.23, 9.19, 35.34], [-1.05, 9.94, 35.31], [1.06, 8.44, 35.31], [0.01, 9.19, 33.35], [0.02, 6.86, 33.41], [-2.19, 8.44, 33.34], [-3.34, 9.21, 31.5], [-1.17, 10.03, 31.48], [1.19, 8.35, 31.48]], "largest_force_eV_per_A": 0.017}, "notes_on_the_results": {"warnings": ["Spin–orbit coupling may close or invert PbSe's gap, so its edges may be out by a few tenths of an eV.", "The Fermi level has reached r²SCAN's own conduction band, whose carriers hold it back, so the barriers are less sure. The edges are read just behind the relaxed atoms.", "The comparison with measurements had no search of the whole zone, and took every spin–orbit shift from r²SCAN, so it doesn't test how the edges of PbSe are found here."], "why_null": "Values of electron_barrier_eV, hole_barrier_eV and interface_dipole_eV that aren't known to be sound are left out."}, "run_times": ["structure search with the learned potential PET-MAD and D3 (150 atoms): 249 s on 16 vCPUs (AMD EPYC).", "r²SCAN+rVV10 potentials and edges of a bulk crystal in our DFT code (2 atoms): 4 s on 16 vCPUs (AMD EPYC).", "HSE06 band edges of a bulk crystal in our DFT code (2 atoms): 6 s on 16 vCPUs (AMD EPYC).", "r²SCAN+rVV10 relaxation of a slab in our DFT code, 3 runs (66 to 150 atoms): 47 to 385 s each on 16 vCPUs (AMD EPYC).", "r²SCAN+rVV10 single point of a slab in our DFT code, 3 runs (66 to 150 atoms): 96 to 522 s each on 16 vCPUs (AMD EPYC).", "HSE06 band edges of PbSe, at listed points and over the zone, in our DFT code (2 atoms): 9 s on 16 vCPUs (Intel Xeon).", "HSE06 band edges of PbSe over the zone, without and with spin–orbit coupling, each started from r²SCAN, in our DFT code (2 atoms): 41 s on 16 vCPUs (Intel Xeon)."]}